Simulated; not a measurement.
{"formula": "Hf2Ru5B4", "space_group": "Pbam", "property": "Bader charges", "method": {"name": "r²SCAN, with Bader's analysis of the density", "program": "our DFT code", "known_error": "In our tests on over 100 crystals, our DFT code's and VASP's mean charges of an element differed by 0.01 e in the median, and by about 0.3 e at most, in perchlorates, where our DFT code's match a calculation with all the electrons."}, "notes": ["Sites are numbered by element in the order of the structure's list, and are given only where an element's atoms differ by 0.05 e or more.", "A Bader charge is not an oxidation state: in a salt it's usually smaller, and in an alloy it also counts how the atoms share the space.", "Our own script averages the atoms' charges, and gives any maximum of the density on a bond between two like atoms of a non-metal or metalloid to those atoms.", "Electrons between the atoms, as in an electride, count as an atom's unless the density has a maximum there.", "The values leave out spin–orbit coupling."], "structure": {"cell": {"a": 8.819, "b": 9.812, "c": 2.996}, "sites": [["Hf", "4g", 0.1666, 0.1815, 0], ["Ru", "2b", 0, 0, 0.5], ["Ru", "4h", 0.0851, 0.7326, 0.5], ["Ru", "4h", 0.1814, 0.4436, 0.5], ["B", "4g", 0.0305, 0.5834, 0], ["B", "4g", 0.1433, 0.8978, 0]], "relaxed_in": "r²SCAN", "starting_structure": "a guess, made by putting other elements into another crystal's structure, and relaxing or resizing it with learned potentials"}, "values": {"mean_charges_e": {"Hf": 1.71, "Ru": -0.4, "B": -0.35}, "charges_of_unlike_sites_e": {"Ru1": -0.56, "Ru2": -0.59, "Ru3": -0.13, "B1": -0.32, "B2": -0.39}, "mean_basin_volumes_Å3": {"Hf": 11.9, "Ru": 14.9, "B": 7.9}}, "ground_state": {"method": "r²SCAN", "program": "our DFT code", "energy_above_hull_meV_per_atom": 0, "magnetic_order": "none"}, "run_times": {"this_property": ["Our DFT code, r²SCAN single point with Bader charges (22 atoms, 352 k-points): 26 s on 16 vCPUs (AMD EPYC)."]}}